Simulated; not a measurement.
{"formula": "VSe2", "space_group": "C2/m", "property": "orbital make-up of the electronic states", "method": {"name": "r²SCAN+rVV10, with Löwdin's projections of the states", "program": "our DFT code", "known_error": "In our tests on 61 crystals, our DFT code and VASP agreed within 0.05 eV on a centre and 1 point on a share nine times in ten, but another choice of orbitals often changes a share by 10 to 60% of itself, and typically moves a centre by 0.1 eV, or by 0.3 for an early metal's d and 0.7 for a metal's p."}, "notes": ["Our DFT code projects the states on free atoms' orbitals, made orthogonal by Löwdin's method, and our own script averages over energy, so counts and shares are approximate.", "A shell's centre is the mean energy of the middle 80% of its filled states, over all its element's atoms, and its marks are the means around their 10% and 90% points. Its count includes its share of the bonds, so a formally empty shell has one too.", "Energies are from the Fermi level, and states are counted down to −17 eV. A shell may have gaps between its marks, so its centre is a mean and needn't be a level. Weight in a distant band can pull a mark far out, and the centre too.", "Densities of states are of both spins, and are converged to about 5%, except beside narrow peaks and in dips. Those at the Fermi level are averaged over about 0.1 eV, so beside a steep edge they take in its tail.", "The rest of the states lies in shells that aren't named, such as most elements' outer s, or in no orbital, as between the atoms. Most metals' empty p shells aren't projected on, so their neighbours' counts and shares take in part of that weight.", "These states are calculated without spin–orbit coupling, which would split Se 4p.", "The remaining notes are on the crystal's structure and ground state.", "Without a U, r²SCAN+rVV10 can turn an insulating sulfide or selenide with moments into a metal, as r²SCAN did GaV₄S₈ in our tests, though most such metals had no gap in HSE06 either.", "r²SCAN+rVV10 can give a metal moments that are too large, or that the real one lacks, and can choose the wrong order."], "structure": {"cell": {"a": 5.83, "b": 3.465, "c": 6.11, "beta": 90.21}, "sites": [["V", "2a", 0, 0, 0], ["Se", "4i", 0.3327, 0, 0.7496]], "relaxed_in": "r²SCAN+rVV10", "starting_structure": "a guess, made by putting other elements into a known structure and scaling its cell"}, "values": {"filled_shells": {"V 3d": {"electrons_per_atom": 3.8, "centre_eV": -2.34, "lower_mark_eV": -5.6, "upper_mark_eV": -0.4}, "Se 4p": {"electrons_per_atom": 4.4, "centre_eV": -3.13, "lower_mark_eV": -5.1, "upper_mark_eV": -1.2}}, "states_at_the_fermi_level_per_eV_per_atom": 0.44, "mean_states_per_eV_per_atom_in_ranges_from_the_fermi_level": {"−1.5 to 0 eV": 0.54, "−0.3 to 0 eV": 0.44, "0 to 0.3 eV": 0.37, "0 to 1.5 eV": 0.65}, "shares_at_the_fermi_level_percent": {"V 3d": 71, "Se 4p": 27, "the rest": 2}, "states_at_the_fermi_level_per_eV_per_atom_of_its_element": {"V 3d": 0.93, "Se 4p": 0.18}}, "ground_state": {"method": "r²SCAN+rVV10", "program": "our DFT code", "energy_above_hull_meV_per_atom": 10, "magnetic_order": "ferromagnetic"}, "notes_on_the_results": {"notes": ["Within 1.5 eV of the Fermi level the density of states, per eV and atom and averaged over about 0.1 eV, is highest (1.20) at +0.65 eV. It stays above half of that from +0.33 to +1.03 eV. Within 1.5 eV of the Fermi level it is lowest (0.29) at the upper end of that range.", "The remaining notes are on the crystal's structure and ground state.", "The crystal's relaxation began in space group C2/m with 9 atoms in the primitive cell, and ended within 0.03 Å of a smaller cell in that group."]}, "run_times": {"this_property": ["Our DFT code, r²SCAN+rVV10 single point with density of states (9 atoms, 605 k-points, 3,600-point k-mesh for the density of states, spin-polarised): 2.3 min on 16 vCPUs (AMD EPYC)."]}}